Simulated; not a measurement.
{"material": "Cmc2₁ Bi₂SiO₅(100) on R-3m NaLuS₂(10-14)", "family": "junctions of semiconductors and insulators", "design": {"substrate": "NaLuS2", "film": "Bi2SiO5", "fit": 1}, "method": "One abrupt interface between two stoichiometric slabs in vacuum, at 0 K, with the film strained to the substrate. Indices are on the axes of each space group's standard setting. Each crystal was relaxed beforehand in r²SCAN+rVV10 in VASP. The learned potential PET-MAD ranked its faces and endings, and with D3 chose the arrangement, and but for magnetic metals and some other magnets set the film's thinning and inner displacements and each slab's far face, which DFT holds as they are. r²SCAN+rVV10 in our DFT code (PAW, 480 eV, dipole correction) relaxed up to 6 Å on each side of the interface, and the same atoms of each slab alone, for up to three pairs of endings. The values are those of the pair with the highest work of separation less the cost of its two cuts, which is the potential's less what the bare slabs gain in DFT. Band edges are those of the unstrained bulk crystals in HSE06, plus any spin–orbit shift, lined up by the atoms' potentials in each slab's middle, and followed to the interface along any field there. The spin–orbit shifts of Bi₂SiO₅ are HSE06's own, on that build. They're how far the whole zone's edges move, against the mean potential, when the coupling is turned on. The spin–orbit shifts of NaLuS₂ are from r²SCAN in VASP.", "check_against_measurements": {"summary": "The valence offsets were compared with published measurements on 103 pairs, whatever face was measured, and the conduction offsets on 40, many of them derived from measured gaps. They were 0.91 and 0.93 eV off (root mean square). Half of the valence offsets were within 0.38 eV, but 19 missed by over 1 eV, and the worst by 3.9 eV. Sorted afterwards, those with a face that is said to be made neutral by a partly filled plane, or with a warning of a field, did no better than predicting no change, and those with a gap of over 6 eV were about 1.2 eV off. The work and the dipole are unchecked. About a fifth of the library was added after this comparison: most of its magnets, ordered alloys and semimetals, every crystal of over 24 atoms, and those with Pr, Nd or a noble gas.", "properties": {"valence offset": {"bar": "missed, with a mean error in a change of 0.92 eV, against a bar of 0.35 and 1.76 for predicting no change", "least_change_taken_as_resolved": "0.95 eV"}, "conduction offset": {"bar": "missed, with a mean error in a change of 0.70 eV, against a bar of 0.35 and 1.42 for predicting no change", "least_change_taken_as_resolved": "0.95 eV"}}}, "known_limit": "Where our DFT code holds a lanthanide's 4f shell in the core, it uses pslibrary's PAW files with an added f projector. That projector was set by agreement with VASP, so a repeat in VASP isn't wholly independent. Our DFT code often warns that a k-mesh, which is shifted off Γ, lacks the crystal's symmetry. For 107 bulk crystals with that warning, the HSE06 gaps were within 0.1 eV of VASP's. Its effect on the slabs is untested.", "warnings": ["The 4f electrons of Lu are held in the core, as for a trivalent atom, by pslibrary's PAW files with an added f projector that was set by agreement with VASP.", "Nothing tests how far the two crystals would react in time, or whether this interface could be grown. Other faces, endings or oxygen contents can give very different values."], "caution": "Some of these results are doubtful; see the notes after them.", "substrate": {"formula": "NaLuS2", "space_group": "R-3m", "lattice_lengths_A": [3.865, 3.865, 19.616], "face": "(10-14)", "cells_in_the_ending": 1, "outer_planes_before_relaxing": "NaLuS₂, NaLuS₂ at 2.9 Å", "on_the_relaxed_bare_face": "each element's outermost atom lies at a depth of 0.0 Å for S, 0.1 Å for Na and 0.3 Å for Lu", "hse06_gap_eV": 3.25, "r2scan_rvv10_gap_without_spin_orbit_coupling_eV": 2.73, "spin_orbit_coupling_included": true, "bare_ionisation_energy_eV": 5.74, "bare_electron_affinity_eV": 2.49}, "film": {"formula": "Bi2SiO5", "space_group": "Cmc2_1", "lattice_lengths_A": [15.134, 5.467, 5.31], "face": "(100)", "cells_in_the_ending": 1, "outer_planes_before_relaxing": "O₂, Bi₂ at 1.3 Å, O₂ at 2.4 Å (the cut goes through a plane of O₄, and leaves it partly filled, with O₂)", "on_the_relaxed_bare_face": "each element's outermost atom lies at a depth of 0.0 Å for O, 0.1 Å for Bi and 3.5 Å for Si", "note": "The lattice lengths are the unstrained crystal's, and the bare levels the strained film's.", "hse06_gap_eV": 3.65, "r2scan_rvv10_gap_without_spin_orbit_coupling_eV": 3.26, "spin_orbit_coupling_included": true, "bare_ionisation_energy_eV": 6.49, "bare_electron_affinity_eV": 2.84}, "fit": "2 cells of Bi₂SiO₅(100) on 2 of NaLuS₂(10-14), with [011] along [1-210], in 61.2 Å² and 152 atoms; the film is strained by +4.6% and +0.8% in the plane and −1.4% along its normal", "values": {"valence_offset_eV": -1.44, "conduction_offset_eV": -1.03, "work_of_separation_J_per_m2": 1.1, "shortest_distance_across_A": 2.11, "interface_dipole_eV": -0.69, "alignment": "staggered (type II), with the lower conduction edge in Bi₂SiO₅ and the higher valence edge in NaLuS₂"}, "standard_errors": {}, "definitions": {"valence_offset_eV": "The film's valence edge less the substrate's.", "conduction_offset_eV": "The film's conduction edge less the substrate's.", "work_of_separation_J_per_m2": "The energy to part the interface into two relaxed slabs, with the film still strained.", "shortest_distance_across_A": "The shortest distance between an atom of the substrate and one of the film.", "interface_dipole_eV": "How far joining raises the film's levels against the substrate's, from where a common vacuum level puts them."}, "search": ["the learned potential PET-MAD, with D3's dispersion, relaxed 32 placings, and has a work of separation of 1.05 J/m² for this one", "NaLuS₂ ends, before relaxing and in one cell of its face, in NaLuS₂, NaLuS₂ at 2.9 Å", "Bi₂SiO₅ ends, before relaxing and in one cell of its face, in O₂, Bi₂ at 1.3 Å, O₂ at 2.4 Å (the cut goes through a plane of O₄, and leaves it partly filled, with O₂)"], "other_endings": [], "bonding": "shortest distance across 2.11 Å (O–Lu, the film's atom first); contacts within 1.17 times their covalent radii and 0.7 Å of both atoms' shortest: O–Lu 3.3 per nm² at 2.11–2.14 Å, O–Na 3.3 per nm² at 2.28–2.30 Å, Bi–S 3.3 per nm² at 2.65–2.90 Å", "structure": {"cell_A": [[7.73, 0.0, 0.0], [0.0, 7.917, 0.0], [0.0, 0.0, 56.0]], "symbols": "S Na Lu S S Na Lu S S Na Lu S S Na Lu S S Na Lu S S Na Lu S S Na Lu S S Na Lu S S Na Lu S S Na Lu S S Na Lu S S Na Lu S S Na Lu S S Na Lu S O O Bi Bi O O Si Si O O O O Bi Bi O O O O Bi Bi O O Si Si O O O O Bi Bi O O O O Bi Bi O O Si Si O O O O Bi Bi O O O O Bi Bi O O Si Si O O O O Bi Bi O O O O Bi Bi O O Si Si O O O O Bi Bi O O O O Bi Bi O O Si Si O O O O Bi Bi O O", "substrate_atoms": 56, "positions_from_the_learned_potential_A": [[1.94, 6.63, 7.51], [3.87, 4.53, 7.63], [3.87, 0.44, 7.84], [1.93, 2.33, 7.74], [3.87, 0.58, 10.41], [1.93, 6.38, 10.39], [1.93, 2.47, 10.41], [3.87, 4.3, 10.51], [1.93, 2.48, 13.11], [3.86, 0.37, 13.2], [3.86, 4.33, 13.2], [1.93, 6.18, 13.29], [3.86, 4.36, 15.87], [1.93, 2.26, 15.96], [1.93, 6.21, 15.96], [3.86, 0.15, 16.05], [1.93, 6.25, 18.64], [3.86, 4.14, 18.73], [3.86, 0.18, 18.73], [1.93, 2.03, 18.81], [3.85, 0.19, 21.39], [1.91, 5.99, 21.45], [1.94, 2.07, 21.51], [3.87, 3.92, 21.58], [2.01, 2.1, 24.2], [7.73, 0.02, 24.27], [7.67, 3.82, 24.31], [1.84, 5.68, 24.26], [5.8, 6.63, 7.51], [0.0, 4.53, 7.63], [0.0, 0.44, 7.84], [5.8, 2.33, 7.74], [0.0, 0.58, 10.41], [5.8, 6.38, 10.39], [5.8, 2.47, 10.41], [0.0, 4.3, 10.51], [5.8, 2.48, 13.11], [7.73, 0.37, 13.2], [7.73, 4.33, 13.2], [5.8, 6.18, 13.29], [7.73, 4.36, 15.87], [5.8, 2.26, 15.96], [5.8, 6.21, 15.96], [7.73, 0.15, 16.05], [5.8, 6.25, 18.64], [7.73, 4.14, 18.73], [7.73, 0.18, 18.73], [5.8, 2.03, 18.81], [0.01, 0.21, 21.4], [5.82, 6.02, 21.52], [5.78, 2.06, 21.5], [7.72, 3.87, 21.58], [5.71, 2.01, 24.17], [3.81, 7.84, 24.21], [3.95, 4.0, 24.31], [5.9, 5.85, 24.34], [4.89, 4.62, 48.49], [7.34, 3.16, 48.49], [5.65, 3.07, 47.37], [1.19, 2.38, 47.42], [3.55, 5.46, 46.06], [2.7, 0.67, 46.09], [3.5, 1.32, 44.85], [2.91, 4.63, 44.84], [1.25, 4.86, 44.96], [3.29, 3.0, 44.98], [2.93, 0.87, 43.42], [3.36, 5.16, 43.39], [1.41, 2.44, 42.37], [5.55, 2.76, 42.33], [7.29, 2.82, 41.08], [5.24, 4.66, 41.09], [3.32, 2.68, 41.08], [1.49, 4.8, 41.1], [3.62, 0.78, 39.84], [3.35, 4.42, 39.8], [1.49, 3.25, 38.73], [4.77, 2.74, 38.73], [5.44, 3.23, 37.36], [0.99, 2.59, 37.35], [3.18, 6.73, 37.36], [1.42, 0.97, 37.36], [4.77, 2.74, 35.98], [1.49, 3.24, 35.97], [3.34, 4.42, 34.91], [3.62, 0.78, 34.87], [1.5, 4.8, 33.62], [3.31, 2.68, 33.63], [5.25, 4.66, 33.62], [7.29, 2.82, 33.64], [5.55, 2.76, 32.38], [1.42, 2.44, 32.34], [3.3, 5.16, 31.28], [3.08, 0.97, 31.38], [3.53, 1.35, 29.89], [2.88, 4.64, 29.82], [1.2, 4.8, 29.67], [3.33, 3.03, 29.66], [2.64, 0.63, 28.77], [3.46, 5.52, 28.61], [1.49, 1.74, 27.29], [5.87, 2.84, 27.43], [7.59, 3.35, 26.38], [4.43, 4.24, 26.42], [1.03, 0.66, 48.49], [3.48, 7.12, 48.49], [1.79, 7.03, 47.37], [5.05, 6.34, 47.42], [7.42, 1.5, 46.06], [6.56, 4.62, 46.09], [7.36, 5.28, 44.85], [6.77, 0.67, 44.84], [5.11, 0.9, 44.96], [7.16, 6.95, 44.98], [6.79, 4.83, 43.42], [7.22, 1.2, 43.39], [5.28, 6.4, 42.37], [1.69, 6.72, 42.33], [3.43, 6.78, 41.08], [1.38, 0.7, 41.09], [7.18, 6.64, 41.08], [5.36, 0.84, 41.1], [7.49, 4.74, 39.84], [7.21, 0.46, 39.8], [5.36, 7.21, 38.73], [0.91, 6.7, 38.73], [1.58, 7.19, 37.36], [4.85, 6.55, 37.35], [7.05, 2.77, 37.36], [5.29, 4.93, 37.36], [0.91, 6.7, 35.98], [5.36, 7.2, 35.97], [7.21, 0.46, 34.91], [7.48, 4.74, 34.87], [5.36, 0.84, 33.62], [7.18, 6.64, 33.63], [1.38, 0.7, 33.62], [3.43, 6.78, 33.64], [1.69, 6.72, 32.38], [5.28, 6.4, 32.34], [7.24, 1.09, 31.32], [6.81, 4.85, 31.29], [7.33, 5.24, 29.82], [6.8, 0.62, 29.85], [5.15, 0.94, 29.67], [7.12, 6.91, 29.62], [6.43, 4.56, 28.65], [7.48, 1.55, 28.7], [5.06, 6.17, 27.16], [1.69, 6.17, 26.85], [3.43, 7.22, 26.37], [0.6, 0.03, 26.5]], "relaxed_positions_A": [[1.94, 6.63, 7.51], [3.87, 4.53, 7.63], [3.87, 0.44, 7.84], [1.93, 2.33, 7.74], [3.87, 0.58, 10.41], [1.93, 6.38, 10.39], [1.93, 2.47, 10.41], [3.87, 4.3, 10.51], [1.93, 2.48, 13.11], [3.86, 0.37, 13.2], [3.86, 4.33, 13.2], [1.93, 6.18, 13.29], [3.86, 4.36, 15.87], [1.93, 2.26, 15.96], [1.93, 6.21, 15.96], [3.86, 0.15, 16.05], [1.93, 6.25, 18.64], [3.86, 4.14, 18.73], [3.86, 0.18, 18.73], [1.93, 2.03, 18.81], [3.85, 0.21, 21.39], [1.91, 6.0, 21.45], [1.94, 2.08, 21.49], [3.88, 3.93, 21.6], [2.02, 2.12, 24.2], [7.75, 0.03, 24.25], [7.69, 3.84, 24.32], [1.86, 5.69, 24.31], [5.8, 6.63, 7.51], [0.0, 4.53, 7.63], [0.0, 0.44, 7.84], [5.8, 2.33, 7.74], [0.0, 0.58, 10.41], [5.8, 6.38, 10.39], [5.8, 2.47, 10.41], [0.0, 4.3, 10.51], [5.8, 2.48, 13.11], [7.73, 0.37, 13.2], [7.73, 4.33, 13.2], [5.8, 6.18, 13.29], [7.73, 4.36, 15.87], [5.8, 2.26, 15.96], [5.8, 6.21, 15.96], [7.73, 0.15, 16.05], [5.8, 6.25, 18.64], [7.73, 4.14, 18.73], [7.73, 0.18, 18.73], [5.8, 2.03, 18.81], [0.01, 0.23, 21.4], [5.82, 6.03, 21.5], [5.79, 2.06, 21.49], [7.72, 3.88, 21.6], [5.72, 2.02, 24.18], [3.81, 7.86, 24.2], [3.95, 4.0, 24.32], [5.9, 5.86, 24.35], [4.87, 4.63, 48.43], [7.32, 3.17, 48.43], [5.63, 3.08, 47.31], [1.17, 2.39, 47.36], [3.53, 5.47, 46.0], [2.67, 0.67, 46.04], [3.47, 1.32, 44.79], [2.89, 4.63, 44.78], [1.22, 4.86, 44.9], [3.27, 3.0, 44.92], [2.9, 0.88, 43.36], [3.34, 5.16, 43.33], [1.39, 2.45, 42.31], [5.53, 2.76, 42.27], [7.27, 2.83, 41.02], [5.22, 4.67, 41.03], [3.29, 2.68, 41.02], [1.47, 4.8, 41.04], [3.6, 0.78, 39.78], [3.33, 4.42, 39.74], [1.47, 3.26, 38.67], [4.75, 2.74, 38.67], [5.42, 3.24, 37.3], [0.97, 2.6, 37.29], [3.16, 6.74, 37.3], [1.4, 0.97, 37.3], [4.75, 2.75, 35.92], [1.47, 3.25, 35.91], [3.32, 4.43, 34.85], [3.6, 0.79, 34.81], [1.47, 4.8, 33.56], [3.29, 2.69, 33.58], [5.23, 4.66, 33.56], [7.27, 2.83, 33.58], [5.53, 2.76, 32.32], [1.39, 2.44, 32.29], [3.31, 5.16, 31.26], [3.05, 0.93, 31.35], [3.51, 1.33, 29.86], [2.88, 4.63, 29.8], [1.2, 4.79, 29.66], [3.32, 3.01, 29.66], [2.61, 0.62, 28.74], [3.48, 5.5, 28.59], [1.48, 1.81, 27.27], [5.85, 2.83, 27.4], [7.58, 3.36, 26.37], [4.43, 4.24, 26.39], [1.01, 0.67, 48.43], [3.46, 7.12, 48.43], [1.76, 7.03, 47.31], [5.03, 6.35, 47.36], [7.4, 1.51, 46.0], [6.54, 4.63, 46.04], [7.34, 5.28, 44.79], [6.75, 0.67, 44.78], [5.09, 0.9, 44.9], [7.14, 6.96, 44.92], [6.77, 4.83, 43.36], [7.2, 1.2, 43.33], [5.26, 6.41, 42.31], [1.66, 6.72, 42.27], [3.41, 6.78, 41.02], [1.36, 0.71, 41.03], [7.16, 6.64, 41.02], [5.34, 0.85, 41.04], [7.47, 4.74, 39.78], [7.19, 0.47, 39.74], [5.34, 7.22, 38.67], [0.89, 6.7, 38.67], [1.56, 7.2, 37.3], [4.83, 6.56, 37.29], [7.03, 2.78, 37.3], [5.26, 4.93, 37.3], [0.89, 6.7, 35.92], [5.34, 7.21, 35.91], [7.19, 0.47, 34.85], [7.46, 4.74, 34.81], [5.34, 0.85, 33.56], [7.16, 6.65, 33.58], [1.36, 0.71, 33.56], [3.4, 6.78, 33.58], [1.67, 6.72, 32.32], [5.26, 6.4, 32.29], [7.22, 1.09, 31.29], [6.8, 4.83, 31.27], [7.32, 5.22, 29.8], [6.78, 0.61, 29.82], [5.13, 0.92, 29.65], [7.11, 6.9, 29.61], [6.43, 4.53, 28.63], [7.45, 1.54, 28.66], [5.09, 6.17, 27.11], [1.71, 6.26, 26.89], [3.47, 7.26, 26.38], [0.63, 0.11, 26.46]], "largest_force_eV_per_A": 0.052}, "notes_on_the_results": {"warnings": ["Bi₂SiO₅'s bare levels, and so the dipole, are those of its partly filled plane, and may be far from a real surface's. So may the line-up, where the crystals hardly bond.", "Alone, the slab of Bi₂SiO₅ has rearranged, moving an atom of O by 2.4 Å. Its bare levels are that slab's, and the work is measured against it.", "The comparison with measurements had no search of the whole zone, and took every spin–orbit shift from r²SCAN, so it doesn't test how the edges of Bi₂SiO₅ are found here."]}, "run_times": ["structure search with the learned potential PET-MAD and D3 (152 atoms): 320 s on 16 vCPUs (Intel Xeon).", "r²SCAN+rVV10 potentials and edges of a bulk crystal in our DFT code (4 atoms): 4 s on 16 vCPUs (AMD EPYC).", "HSE06 band edges of a bulk crystal in our DFT code (4 atoms): 17 s on 16 vCPUs (AMD EPYC).", "r²SCAN+rVV10 potentials and edges of a bulk crystal in our DFT code (16 atoms): 6 s on 16 vCPUs (AMD EPYC).", "HSE06 band edges of a bulk crystal in our DFT code (16 atoms): 21 s on 16 vCPUs (AMD EPYC).", "r²SCAN+rVV10 relaxation of a slab in our DFT code, 2 runs (56 to 152 atoms): 92 to 1,684 s each on 16 vCPUs (AMD EPYC, Intel Xeon).", "r²SCAN+rVV10 single point of a slab in our DFT code, 2 runs (56 to 152 atoms): 152 to 1,312 s each on 16 vCPUs (Intel Xeon).", "r²SCAN+rVV10 relaxation of a slab in our DFT code (96 atoms): 84 s on 16 vCPUs (Intel Xeon).", "r²SCAN+rVV10 single point of a slab in our DFT code (96 atoms): 97 s on 16 vCPUs (Intel Xeon).", "HSE06 band edges of NaLuS₂, at listed points and over the zone, in our DFT code (4 atoms): 18 s on 16 vCPUs (Intel Xeon).", "HSE06 band edges of Bi₂SiO₅, at listed points and over the zone, in our DFT code (16 atoms): 19 s on 16 vCPUs (AMD EPYC).", "HSE06 band edges of Bi₂SiO₅ over the zone, without and with spin–orbit coupling, each started from r²SCAN, in our DFT code (16 atoms): 125 s on 16 vCPUs (Intel Xeon)."]}